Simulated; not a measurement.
{"formula": "Sc8NiAu2", "space_group": "C2/m", "property": "orbital make-up of the electronic states", "method": {"name": "r²SCAN, with Löwdin's projections of the states", "program": "our DFT code", "known_error": "In our tests on 61 crystals, our DFT code and VASP agreed within 0.05 eV on a centre and 1 point on a share nine times in ten, but another choice of orbitals often changes a share by 10 to 60% of itself, and typically moves a centre by 0.1 eV, or by 0.3 for an early metal's d and 0.7 for a metal's p."}, "notes": ["Our DFT code projects the states on free atoms' orbitals, made orthogonal by Löwdin's method, and our own script averages over energy, so counts and shares are approximate.", "A shell's centre is the mean energy of the middle 80% of its filled states, over all its element's atoms, and its marks are the means around their 10% and 90% points. Its count includes its share of the bonds, so a formally empty shell has one too.", "Energies are from the Fermi level, and states are counted down to −12 eV, or −17 for Sc 3d. A shell may have gaps between its marks, so its centre is a mean and needn't be a level. Weight in a distant band can pull a mark far out, and the centre too.", "Densities of states are of both spins, and are converged to about 5%, except beside narrow peaks and in dips. Those at the Fermi level are averaged over about 0.1 eV, so beside a steep edge they take in its tail.", "The rest of the states lies in shells that aren't named, such as most elements' outer s, or in no orbital, as between the atoms. Most metals' empty p shells aren't projected on, so their neighbours' counts and shares take in part of that weight.", "The d shell of Sc is wide enough to take in part of the neighbours' states, so its weight in the filled states and at the Fermi level can be too high.", "These states are calculated without spin–orbit coupling, which would split Au 5d.", "The remaining notes are on the crystal's structure and ground state.", "r²SCAN can give a metal moments that are too large, or that the real one lacks, and can choose the wrong order."], "caution": "The crystal's structure or ground state is in some doubt; see the notes after the results.", "values": {"filled_shells": {"Sc 3d": {"electrons_per_atom": 1.9, "centre_eV": -1.36, "lower_mark_eV": -4.3, "upper_mark_eV": -0.3}, "Ni 3d": {"electrons_per_atom": 8.8, "centre_eV": -2.36, "lower_mark_eV": -2.9, "upper_mark_eV": -1.7}, "Au 5d": {"electrons_per_atom": 9.5, "centre_eV": -5.34, "lower_mark_eV": -5.5, "upper_mark_eV": -5.1}}, "states_at_the_fermi_level_per_eV_per_atom": 0.46, "mean_states_per_eV_per_atom_in_ranges_from_the_fermi_level": {"−1.5 to 0 eV": 0.82, "−0.3 to 0 eV": 0.66, "0 to 0.3 eV": 0.54, "0 to 1.5 eV": 1.35}, "shares_at_the_fermi_level_percent": {"Sc 3d": 75, "Ni 3d": 6, "Au 5d": 2, "the rest": 18}, "states_at_the_fermi_level_per_eV_per_atom_of_its_element": {"Sc 3d": 0.48, "Ni 3d": 0.29, "Au 5d": 0.043}}, "structure": {"cell": {"a": 16.003, "b": 4.784, "c": 6.355, "beta": 108.24}, "sites": [["Sc", "4i", 0.0923, 0, 0.4407], ["Sc", "4i", 0.1595, 0, 0.9612], ["Sc", "4i", 0.3006, 0, 0.7033], ["Sc", "4i", 0.4747, 0, 0.2143], ["Ni", "2a", 0, 0, 0], ["Au", "4i", 0.3162, 0, 0.2926]], "relaxed_in": "r²SCAN", "starting_structure": "a guess, made by putting other elements into a known structure and scaling its cell"}, "ground_state": {"method": "r²SCAN", "program": "our DFT code", "energy_above_hull_meV_per_atom": 28, "magnetic_order": "ferromagnetic", "kind_of_order_is_decided_in_this_method": false}, "notes_on_the_results": {"notes": ["Within 1.5 eV of the Fermi level the density of states, per eV and atom and averaged over about 0.1 eV, is highest (2.04) at +0.90 eV. Within 1.5 eV of the Fermi level it is lowest (0.40) at the lower end of that range.", "The remaining notes are on the crystal's structure and ground state.", "The magnetic order is undecided, since the lowest states are too close to rank with confidence."]}, "run_times": {"this_property": ["Our DFT code, r²SCAN single point with density of states (11 atoms, 384 k-points, 2,475-point k-mesh for the density of states, spin-polarised): 4.0 min on 16 vCPUs (Intel Xeon)."]}}